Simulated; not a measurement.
{"property": "wetting of a surface by a metal: the energies of its first pseudomorphic layers", "metal": "Os", "substrate": "bare ZrN(100)", "series": ["Whole layers on bare ZrN(100), by the metal", "Whole layers of Os, by the substrate"], "slab": "The slab was cut from the bulk crystal, with 8 atomic layers. The lowest 2 are held at the bulk's places. Its cell has 16 atoms. ", "method": "Plane-wave PAW DFT, with a dipole correction, a 15×15 k-mesh and 0.15 eV of Gaussian smearing, from which the energies are extrapolated to none. r²SCAN+rVV10 (cutoff 570 eV) chose the structures. PBEsol (510 eV), rev-vdW-DF2 (510 eV) and RPBE (510 eV) relaxed those again wherever they give a value, with no wider search. All are on r²SCAN+rVV10's lattice. In the DFT code each final energy had a search for lower electronic states with collinear spins, which doesn't try every magnetic order. There is no spin–orbit, zero-point or thermal term, and no vibrations were calculated. The free atom is in each method's lowest state, which needn't be the real atom's.", "search": "Each layer has one atom in the face's smallest cell. It was relaxed from several symmetric places on each of the lowest stacks so far. Each method then relaxed the best again from a shifted start with no symmetry, while the other places may be saddles. The face's smallest cell allows nothing with a longer period, such as a slightly denser or looser layer, a dislocation, a ripple, or an alloy or antiferromagnetic order within a layer, any of which could lie lower. The clean face is unreconstructed too, which favours wetting where the real one reconstructs.", "definitions": "A layer's energy is the best stack's with it less the best without it, for each atom, over the unstrained bulk metal. If the first is negative, a whole layer is lower than large islands on this bare surface, so the metal wets it in equilibrium. If it's positive, this pseudomorphic layer alone doesn't wet.", "known_errors": "This method missed our own mark against measurements. In r²SCAN+rVV10 the first layer's sign gave the observed growth in 29 of 35 pairs, and wrongly said 'wets' in 1 and 'does not wet' in 5, while guessing that metals alone are wetted gets 29. Most of the latter misses are cobalt's. Real growth needn't be in equilibrium, and no nitride or carbide was among those pairs. On twelve of their own faces, metals' layers, which should be zero, were within 0.04 eV of it (about 1% of their cohesive energies). The smallest cell can hold a layer that isn't stable. ", "layers'_energies_over_the_bulk_metal_eV": {"layer 1": {"r²SCAN+rVV10": 2.56, "PBEsol": 2.71, "rev-vdW-DF2": 2.48, "RPBE": 2.46}, "layer 2": {"r²SCAN+rVV10": 0.29, "PBEsol": 0.11, "rev-vdW-DF2": 0.13, "RPBE": 0.14}, "layer 3": {"r²SCAN+rVV10": 0.6, "PBEsol": 0.69, "rev-vdW-DF2": 0.62, "RPBE": 0.58}}, "agreement_on_the_sign": {"layer 1": "all 4 methods agree", "layer 2": "all 4 methods agree", "layer 3": "all 4 methods agree"}, "first_layer's_change_of_the_surface_energy_J_per_m2": {"r²SCAN+rVV10": 3.91, "PBEsol": 4.14, "rev-vdW-DF2": 3.8, "RPBE": 3.76}, "first_layer's_binding_against_free_atoms_eV": {"r²SCAN+rVV10": 6.01, "PBEsol": 6.75, "rev-vdW-DF2": 6.23, "RPBE": 5.14}, "free_atom's_unpaired_electrons": {"r²SCAN+rVV10": 4.0, "PBEsol": 4.0, "rev-vdW-DF2": 4.0, "RPBE": 4.0}, "bulk_metal_cohesive_energy_eV": {"r²SCAN+rVV10": 8.56, "PBEsol": 9.46, "rev-vdW-DF2": 8.71, "RPBE": 7.6}, "in_r²SCAN+rVV10": {"surface_cell_ang": [[2.693, -1.795], [1.795, 2.693]], "bulk_metal": "hcp, with a = 2.731 Å and c = 4.309 Å", "principal_strains_of_the_layers_percent": {"against bcc (100) at the same volume per atom": [6.8, 6.8]}, "clean_slab": {"work_function_eV": 2.23}, "with 1 layer": {"neighbours_beneath_from_the_first_layer_up": ["1 N at 1.99 Å, and straight above N at a depth of 1.99 Å"], "top_layer's_other_places_over_this_one_eV": {"2 Zr at 2.69 Å": 1.42, "1 Zr at 2.41 Å, and straight above Zr at a depth of 2.41 Å": 1.63}, "bader_charges_from_the_first_layer_up_e": [-0.44], "Hirshfeld_moments_from_the_first_layer_up_muB": [0.0], "top_layer's_d_band_centre_within_-10_to_8_eV_of_the_Fermi_level_eV": -0.86, "work_function_eV": 3.93, "atoms_ang": ["Zr 0.000 0.000 2.000", "N 2.244 0.449 2.000", "N 0.000 0.000 4.289", "Zr 2.244 0.449 4.289", "Zr 0.000 0.000 6.578", "N 2.244 0.449 6.588", "N 0.000 0.000 8.868", "Zr 2.244 0.449 8.875", "Zr 0.000 0.000 11.176", "N 2.244 0.449 11.141", "N 0.000 0.000 13.485", "Zr 2.244 0.449 13.417", "Zr 0.000 0.000 15.761", "N 2.244 0.449 15.765", "Zr 2.244 0.449 18.210", "N 0.000 0.000 17.866", "Os 0.000 0.000 19.852"]}, "with 2 layers": {"neighbours_beneath_from_the_first_layer_up": ["1 N at 2.09 Å, and straight above N at a depth of 2.09 Å", "4 Os at 2.53 Å, and straight above Zr at a depth of 3.00 Å"], "bader_charges_from_the_first_layer_up_e": [-0.08, -0.16], "Hirshfeld_moments_from_the_first_layer_up_muB": [0.16, 0.1], "top_layer's_d_band_centre_within_-10_to_8_eV_of_the_Fermi_level_eV": -1.68, "work_function_eV": 5.07, "atoms_ang": ["Zr 0.000 0.000 2.000", "N 2.244 0.449 2.000", "N 0.000 0.000 4.289", "Zr 2.244 0.449 4.289", "Zr 0.000 0.000 6.591", "N 2.244 0.449 6.580", "N 0.000 0.000 8.872", "Zr 2.244 0.449 8.869", "Zr 0.000 0.000 11.163", "N 2.244 0.449 11.159", "N 0.000 0.000 13.438", "Zr 2.244 0.449 13.449", "Zr 0.000 0.000 15.700", "N 2.244 0.449 15.798", "Zr 2.244 0.449 18.108", "N 0.000 0.000 17.934", "Os 0.000 0.000 20.026", "Os 2.244 0.449 21.107"]}, "with 3 layers": {"neighbours_beneath_from_the_first_layer_up": ["1 N at 2.09 Å, and straight above N at a depth of 2.09 Å", "1 Os at 2.76 Å and 3 Os at 2.77 Å, and straight above Zr at a depth of 3.39 Å", "1 Os at 2.52 Å, 3 Os at 2.53 Å and 1 Os at 2.62 Å, and straight above Os at a depth of 2.62 Å"], "bader_charges_from_the_first_layer_up_e": [-0.28, 0.06, -0.1], "Hirshfeld_moments_from_the_first_layer_up_muB": [-0.26, -0.57, -0.11], "top_layer's_d_band_centre_within_-10_to_8_eV_of_the_Fermi_level_eV": -1.79, "work_function_eV": 4.43, "atoms_ang": ["Zr 0.000 0.000 2.000", "N 2.244 0.449 2.000", "N 0.000 0.000 4.289", "Zr 2.244 0.449 4.289", "Zr 0.000 0.000 6.588", "N 2.244 0.449 6.582", "N 0.000 0.000 8.876", "Zr 2.244 0.449 8.868", "Zr 0.000 0.000 11.175", "N 2.244 0.449 11.150", "N 0.000 0.000 13.458", "Zr 2.244 0.449 13.437", "Zr 0.000 0.001 15.726", "N 2.244 0.449 15.798", "Zr 2.244 0.449 18.147", "N 0.000 0.000 17.896", "Os 2.691 -1.789 19.983", "Os 4.937 -1.346 21.539", "Os 7.181 -0.897 22.606"]}}, "run_times": ["r²SCAN+rVV10 relaxation of a clean slab (16 atoms): 335 s on 16 vCPUs (Intel Xeon).", "r²SCAN+rVV10 relaxation of whole layers, with the search for lower states, in the DFT code, 9 runs (17 to 19 atoms): 194 to 1,237 s each on 16 vCPUs (AMD EPYC, Intel Xeon).", "r²SCAN+rVV10 relaxation of whole layers from a shifted start, with no symmetry, in the DFT code, 7 runs (17 to 19 atoms): 67 to 1,205 s each on 16 vCPUs (AMD EPYC, Intel Xeon).", "PBEsol relaxation of a clean slab (16 atoms): 60 s on 16 vCPUs (Intel Xeon).", "PBEsol relaxation of whole layers, with the search for lower states, in the DFT code, 3 runs (17 to 19 atoms): 95 to 487 s each on 16 vCPUs (AMD EPYC, Intel Xeon).", "PBEsol relaxation of whole layers from a shifted start, with no symmetry, in the DFT code, 3 runs (17 to 19 atoms): 83 to 149 s each on 16 vCPUs (Intel Xeon).", "rev-vdW-DF2 relaxation of a clean slab (16 atoms): 21 s on 16 vCPUs (AMD EPYC).", "rev-vdW-DF2 relaxation of whole layers, with the search for lower states, in the DFT code, 3 runs (17 to 19 atoms): 74 to 255 s each on 16 vCPUs (AMD EPYC, Intel Xeon).", "rev-vdW-DF2 relaxation of whole layers from a shifted start, with no symmetry, in the DFT code, 3 runs (17 to 19 atoms): 74 to 202 s each on 16 vCPUs (AMD EPYC, Intel Xeon).", "RPBE relaxation of a clean slab (16 atoms): 52 s on 16 vCPUs (Intel Xeon).", "RPBE relaxation of whole layers, with the search for lower states, in the DFT code, 3 runs (17 to 19 atoms): 143 to 468 s each on 16 vCPUs (AMD EPYC, Intel Xeon).", "RPBE relaxation of whole layers from a shifted start, with no symmetry, in the DFT code, 3 runs (17 to 19 atoms): 64 to 674 s each on 16 vCPUs (AMD EPYC, Intel Xeon).", "r²SCAN+rVV10 single point of a clean slab, with the search for lower states, in the DFT code (16 atoms): 171 s on 16 vCPUs (AMD EPYC).", "r²SCAN+rVV10 states of a free atom in the DFT code (1 atoms): 363 s on 8 vCPUs (AMD EPYC).", "r²SCAN+rVV10 relaxation of a bulk metal in the DFT code (2 atoms): 18 s on 8 vCPUs (AMD EPYC).", "PBEsol single point of a clean slab, with the search for lower states, in the DFT code (16 atoms): 219 s on 16 vCPUs (Intel Xeon).", "PBEsol states of a free atom in the DFT code (1 atoms): 35 s on 8 vCPUs (AMD EPYC).", "PBEsol relaxation of a bulk metal in the DFT code (2 atoms): 10 s on 8 vCPUs (AMD EPYC).", "rev-vdW-DF2 single point of a clean slab, with the search for lower states, in the DFT code (16 atoms): 340 s on 16 vCPUs (Intel Xeon).", "rev-vdW-DF2 states of a free atom in the DFT code (1 atoms): 53 s on 8 vCPUs (AMD EPYC).", "rev-vdW-DF2 relaxation of a bulk metal in the DFT code (2 atoms): 13 s on 8 vCPUs (AMD EPYC).", "RPBE single point of a clean slab, with the search for lower states, in the DFT code (16 atoms): 247 s on 16 vCPUs (Intel Xeon).", "RPBE states of a free atom in the DFT code (1 atoms): 70 s on 8 vCPUs (AMD EPYC).", "RPBE relaxation of a bulk metal in the DFT code (2 atoms): 11 s on 8 vCPUs (AMD EPYC)."]}